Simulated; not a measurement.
{"series": "Wet etching by HF with H₃PO₄, with 3 further water molecules: Si–NH₂, with NH₂ or NHSiH₃ on the centre", "what_changes": "the number of NHSiH₃ groups on the centre", "about": "These values are gathered from the members' own records, and the series may have further members that aren't given here. A pair of members is compared in the methods that have both. The methods disagree on it if two put it in opposite orders, each by more than any stated margin, and it's otherwise too close to tell if one is within that margin. Signs are counted likewise. A percentage is null where the mean size is within the margin. Agreement between methods doesn't show that they're right.", "quantities": [{"quantity": "the free-energy barrier at 25 °C, in kJ/mol, as the largest rise from the separate reactants, their complex or an intermediate", "methods_and_checks": ["Each cluster is a free molecule, whose name gives the bond that breaks after a dash, or as atoms 1 and 2 of its SMILES, and one step's rate isn't a film's etch rate. The functionals' values are def2-TZVPD single points by PySCF 2.15.1, in SMD water unless another continuum is named, on B3LYP-D4's structures, which a learned potential proposed, and with B3LYP-D4's vibrations. Any CCSD(T) is Psi4 1.11's DLPNO, with MP2's correction to the basis limit and ωB97M-V's solvation. The separate reactants are the cluster alone, and the etchant with its waters, each at 1 mol/L but for water, which is pure. Every method's barrier is along the path whose top is the lowest found by ωB97M-V, though it may start from a minimum beside that path, and every method's highest free energy is on that same path, which needn't be the lowest by the other methods. These calculations missed their check against measurements. ωB97M-V's barriers are 13 kJ/mol (17%) off on average for molecules in water, and order 49 of 53 clearly different pairs rightly, but its differences are about as far off as the measured ones are large. Against films' etch rates it's 27 kJ/mol (30%) off for Si, Ge and their compounds, and 44 (54%) too low for metals' oxides. It orders only 24 of 35 clear pairs of films rightly, and wrongly makes nitride faster than silica in dilute HF, and Ge slower than Si in H₂O₂.", "The etchant's parts start together, and the cost of bringing them together from a dilute bath is left out."], "members": [{"member": "Si(NH₂)₃–NH₂", "note": "Associative. Its zero leaves out the coming together of HF and H₃PO₄ from a dilute bath, whose free energy is +3 kJ/mol by ωB97M-V at 1 mol/L, from three waters round each. Its record lists a doubt.", "ωB97M-V": 40.2, "PBE0-D3(BJ)": 43.7, "r²SCAN-D4": 38.8, "LC-ωPBE-D3(BJ)": 41.5, "ωB97M-V in C-PCM": 41.3}, {"member": "Si(NHSiH₃)(NH₂)₂–NH₂", "note": "Associative. Its zero leaves out the coming together of HF and H₃PO₄ from a dilute bath, whose free energy is +3 kJ/mol by ωB97M-V at 1 mol/L, from three waters round each.", "ωB97M-V": 77.5, "PBE0-D3(BJ)": 82.5, "r²SCAN-D4": 77.8, "LC-ωPBE-D3(BJ)": 85.6, "ωB97M-V in C-PCM": 82.4}, {"member": "Si(NHSiH₃)₂(NH₂)–NH₂", "note": "Associative. Its zero leaves out the coming together of HF and H₃PO₄ from a dilute bath, whose free energy is +3 kJ/mol by ωB97M-V at 1 mol/L, from three waters round each.", "ωB97M-V": 37.4, "PBE0-D3(BJ)": 43.2, "r²SCAN-D4": 43.1, "LC-ωPBE-D3(BJ)": 44.9, "ωB97M-V in C-PCM": 33.0}, {"member": "Si(NHSiH₃)₃–NH₂", "note": "Associative. Its zero leaves out the coming together of HF and H₃PO₄ from a dilute bath, whose free energy is +3 kJ/mol by ωB97M-V at 1 mol/L, from three waters round each.", "ωB97M-V": 67.8, "PBE0-D3(BJ)": 70.1, "r²SCAN-D4": 68.1, "LC-ωPBE-D3(BJ)": 73.5, "ωB97M-V in C-PCM": 68.3}], "agreement": {"margin": 4.0, "all methods": {"on_each_member's_sign": {"agree": 4, "disagree": 0}, "on_each_pair's_order": {"agree": 5, "disagree": 1}}, "PBE0-D3(BJ) against ωB97M-V": {"on_each_member's_sign": {"agree": 4, "disagree": 0}, "on_each_pair's_order": {"agree": 5, "disagree": 0, "too_close_to_tell": 1}, "mean_difference": 4.15, "mean_absolute_difference_as_percent_of_the_mean_size": 7.4, "mean_absolute_difference_in_changes_between_members_as_percent_of_their_mean_size": 8.1}, "r²SCAN-D4 against ωB97M-V": {"on_each_member's_sign": {"agree": 4, "disagree": 0}, "on_each_pair's_order": {"agree": 5, "disagree": 0, "too_close_to_tell": 1}, "mean_difference": 1.22, "mean_absolute_difference_as_percent_of_the_mean_size": 3.5, "mean_absolute_difference_in_changes_between_members_as_percent_of_their_mean_size": 14.4}, "LC-ωPBE-D3(BJ) against ωB97M-V": {"on_each_member's_sign": {"agree": 4, "disagree": 0}, "on_each_pair's_order": {"agree": 5, "disagree": 0, "too_close_to_tell": 1}, "mean_difference": 5.65, "mean_absolute_difference_as_percent_of_the_mean_size": 10.1, "mean_absolute_difference_in_changes_between_members_as_percent_of_their_mean_size": 15.0}, "ωB97M-V in C-PCM against ωB97M-V": {"on_each_member's_sign": {"agree": 4, "disagree": 0}, "on_each_pair's_order": {"agree": 5, "disagree": 0, "too_close_to_tell": 1}, "mean_difference": 0.525, "mean_absolute_difference_as_percent_of_the_mean_size": 4.9, "mean_absolute_difference_in_changes_between_members_as_percent_of_their_mean_size": 19.3}}}, {"quantity": "the path's highest free energy above the separate reactants at 25 °C, in kJ/mol", "methods_and_checks": ["Each cluster is a free molecule, whose name gives the bond that breaks after a dash, or as atoms 1 and 2 of its SMILES, and one step's rate isn't a film's etch rate. The functionals' values are def2-TZVPD single points by PySCF 2.15.1, in SMD water unless another continuum is named, on B3LYP-D4's structures, which a learned potential proposed, and with B3LYP-D4's vibrations. Any CCSD(T) is Psi4 1.11's DLPNO, with MP2's correction to the basis limit and ωB97M-V's solvation. The separate reactants are the cluster alone, and the etchant with its waters, each at 1 mol/L but for water, which is pure. Every method's barrier is along the path whose top is the lowest found by ωB97M-V, though it may start from a minimum beside that path, and every method's highest free energy is on that same path, which needn't be the lowest by the other methods. These calculations missed their check against measurements. ωB97M-V's barriers are 13 kJ/mol (17%) off on average for molecules in water, and order 49 of 53 clearly different pairs rightly, but its differences are about as far off as the measured ones are large. Against films' etch rates it's 27 kJ/mol (30%) off for Si, Ge and their compounds, and 44 (54%) too low for metals' oxides. It orders only 24 of 35 clear pairs of films rightly, and wrongly makes nitride faster than silica in dilute HF, and Ge slower than Si in H₂O₂.", "The etchant's parts start together, and the cost of bringing them together from a dilute bath is left out."], "members": [{"member": "Si(NH₂)₃–NH₂", "ωB97M-V": -8.5, "PBE0-D3(BJ)": -12.1, "r²SCAN-D4": -16.7, "LC-ωPBE-D3(BJ)": -13.1, "ωB97M-V in C-PCM": 12.5}, {"member": "Si(NHSiH₃)(NH₂)₂–NH₂", "ωB97M-V": 0.5, "PBE0-D3(BJ)": -2.0, "r²SCAN-D4": -6.5, "LC-ωPBE-D3(BJ)": -5.8, "ωB97M-V in C-PCM": 18.8}, {"member": "Si(NHSiH₃)₂(NH₂)–NH₂", "ωB97M-V": 6.8, "PBE0-D3(BJ)": 3.1, "r²SCAN-D4": -2.0, "LC-ωPBE-D3(BJ)": 1.8, "ωB97M-V in C-PCM": 28.4}, {"member": "Si(NHSiH₃)₃–NH₂", "ωB97M-V": 14.2, "PBE0-D3(BJ)": 13.7, "r²SCAN-D4": 11.2, "LC-ωPBE-D3(BJ)": 6.3, "ωB97M-V in C-PCM": 33.5}], "agreement": {"margin": 4.0, "all methods": {"on_each_member's_sign": {"agree": 1, "disagree": 2, "too_close_to_tell": 1}, "on_each_pair's_order": {"agree": 6, "disagree": 0}}, "PBE0-D3(BJ) against ωB97M-V": {"on_each_member's_sign": {"agree": 2, "disagree": 0, "too_close_to_tell": 2}, "on_each_pair's_order": {"agree": 6, "disagree": 0}, "mean_difference": -2.57, "mean_absolute_difference_as_percent_of_the_mean_size": 34.3, "mean_absolute_difference_in_changes_between_members_as_percent_of_their_mean_size": 14.4}, "r²SCAN-D4 against ωB97M-V": {"on_each_member's_sign": {"agree": 2, "disagree": 0, "too_close_to_tell": 2}, "on_each_pair's_order": {"agree": 6, "disagree": 0}, "mean_difference": -6.75, "mean_absolute_difference_as_percent_of_the_mean_size": 90.0, "mean_absolute_difference_in_changes_between_members_as_percent_of_their_mean_size": 25.0}, "LC-ωPBE-D3(BJ) against ωB97M-V": {"on_each_member's_sign": {"agree": 2, "disagree": 0, "too_close_to_tell": 2}, "on_each_pair's_order": {"agree": 6, "disagree": 0}, "mean_difference": -5.95, "mean_absolute_difference_as_percent_of_the_mean_size": 79.3, "mean_absolute_difference_in_changes_between_members_as_percent_of_their_mean_size": 15.1}, "ωB97M-V in C-PCM against ωB97M-V": {"on_each_member's_sign": {"agree": 2, "disagree": 1, "too_close_to_tell": 1}, "on_each_pair's_order": {"agree": 6, "disagree": 0}, "mean_difference": 20.1, "mean_absolute_difference_as_percent_of_the_mean_size": 267.3, "mean_absolute_difference_in_changes_between_members_as_percent_of_their_mean_size": 15.6}}}]}